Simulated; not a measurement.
{"formula": "Cu13MoSi3S16", "space_group": "P-43n", "property": "orbital make-up of the electronic states", "method": {"name": "r²SCAN, with Löwdin's projections of the states", "program": "our DFT code", "known_error": "In our tests on 61 crystals, our DFT code and VASP agreed within 0.05 eV on a centre and 1 point on a share nine times in ten, but another choice of orbitals often changes a share by 10 to 60% of itself, and typically moves a centre by 0.1 eV, or by 0.3 for an early metal's d and 0.7 for a metal's p."}, "notes": ["Our DFT code projects the states on free atoms' orbitals, made orthogonal by Löwdin's method, and our own script averages over energy, so counts and shares are approximate.", "A shell's centre is the mean energy of the middle 80% of its filled states, over all its element's atoms, and its marks are the means around their 10% and 90% points. Its count includes its share of the bonds, so a formally empty shell has one too.", "Energies are from the Fermi level, and states are counted down to −12 eV, or −17 for Mo 4d, Si 3p and S 3p. A shell may have gaps between its marks, so its centre is a mean and needn't be a level. Weight in a distant band can pull a mark far out, and the centre too.", "Densities of states are of both spins, and are converged to about 5%, except beside narrow peaks and in dips. Those at the Fermi level are averaged over about 0.1 eV, so beside a steep edge they take in its tail.", "The rest of the states lies in shells that aren't named, such as most elements' outer s, or in no orbital, as between the atoms. Most metals' empty p shells aren't projected on, so their neighbours' counts and shares take in part of that weight."], "structure": {"cell": {"a": 10.464}, "sites": [["Cu", "6c", 0.25, 0.5, 0], ["Cu", "8e", 0.2474, 0.2474, 0.2474], ["Cu", "12f", 0.2596, 0, 0], ["Mo", "2a", 0, 0, 0], ["Si", "6d", 0.25, 0, 0.5], ["S", "8e", 0.3752, 0.3752, 0.3752], ["S", "24i", 0.117, 0.3778, 0.6333]], "relaxed_in": "r²SCAN", "starting_structure": "a guess, made by putting other elements into another crystal's structure, and relaxing or resizing it with learned potentials"}, "values": {"filled_shells": {"Cu 3d": {"electrons_per_atom": 9.7, "centre_eV": -2.17, "lower_mark_eV": -4.2, "upper_mark_eV": -0.9}, "Mo 4d": {"electrons_per_atom": 5.3, "centre_eV": -4.25, "lower_mark_eV": null, "upper_mark_eV": -1.2}, "Si 3p": {"electrons_per_atom": 2.2, "centre_eV": null, "lower_mark_eV": null, "upper_mark_eV": -2.3}, "S 3p": {"electrons_per_atom": 4.8, "centre_eV": -4.23, "lower_mark_eV": -6.5, "upper_mark_eV": -0.8}}, "states_at_the_fermi_level_per_eV_per_atom": 0.37, "mean_states_per_eV_per_atom_in_ranges_from_the_fermi_level": {"−1.5 to 0 eV": 0.99, "−0.3 to 0 eV": 0.67, "0 to 0.3 eV": 0.1, "0 to 1.5 eV": 0.2}, "shares_at_the_fermi_level_percent": {"Cu 3d": 49, "S 3p": 44, "Mo 4d": 2, "Si 3p": 1, "the rest": 4}, "states_at_the_fermi_level_per_eV_per_atom_of_its_element": {"Cu 3d": 0.46, "Mo 4d": 0.25, "Si 3p": 0.033, "S 3p": 0.34}}, "ground_state": {"method": "r²SCAN", "program": "our DFT code", "energy_above_hull_meV_per_atom": 0, "magnetic_order": "none"}, "notes_on_the_results": {"notes": ["Part of Si 3p lies far down, among the s bands, which pull its lower mark down to −13.9 eV, and can pull its centre too, which comes out at −7.57 eV, so neither is given as a value.", "Part of Mo 4d lies far down, among the s bands, which pull its lower mark down to −8.6 eV, so that isn't given as a value.", "Within 1.5 eV of the Fermi level the density of states, per eV and atom and averaged over about 0.1 eV, is highest (1.57) at −1.45 eV. It stays above half of that from −2.68 to −0.68 eV, which reaches beyond those 1.5 eV. Unaveraged, it is under 0.002, as in a gap or a very light band, from about +0.08 to +0.93 eV.", "The remaining notes are on the crystal's structure and ground state.", "The ground state's Fermi level lies less than 0.1 eV below a gap of about 0.9 eV, with 2 holes between them for every 66 atoms."]}, "run_times": {"this_property": ["Our DFT code, r²SCAN single point with density of states (66 atoms, 4×4×4 k-mesh, 7×7×7 k-mesh for the density of states): 8.7 min on 16 vCPUs (Intel Xeon)."]}}